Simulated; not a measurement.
{"formula": "Fr2HfS3", "space_group": "Cmcm", "property": "Bader charges", "method": {"name": "r²SCAN+rVV10, with Bader's analysis of the density", "program": "our DFT code", "known_error": "In our tests on over 100 crystals, our DFT code's and VASP's mean charges of an element differed by 0.01 e in the median, and by about 0.3 e at most, in perchlorates, where our DFT code's match a calculation with all the electrons."}, "notes": ["A Bader charge is not an oxidation state: in a salt it's usually smaller, and in an alloy it also counts how the atoms share the space.", "Our own script averages the atoms' charges, and gives any maximum of the density on a bond between two like atoms of a non-metal or metalloid to those atoms.", "The values leave out spin–orbit coupling.", "The remaining notes are on the crystal's structure and ground state.", "Nearly all the compounds of Fr from which the hull is built are copies of like elements' compounds, so a missing competing phase is likelier than usual.", "The gap in r²SCAN+rVV10 is typically 20 to 30% too narrow, by our tests."], "values": {"mean_charges_e": {"Fr": 0.82, "Hf": 2.16, "S": -1.27}, "mean_basin_volumes_Å3": {"Fr": 42.8, "Hf": 13.6, "S": 35.0}}, "structure": {"cell": {"a": 12.937, "b": 9.263, "c": 6.813}, "sites": [["Fr", "8g", 0.1561, 0.1577, 0.25], ["Hf", "4c", 0, 0.5793, 0.25], ["S", "4c", 0, 0.8327, 0.25], ["S", "8e", 0.3695, 0, 0]], "relaxed_in": "r²SCAN+rVV10", "starting_structure": "a guess, made by putting other elements into another crystal's structure, with its cell estimated from like compounds, by learned potentials and a fit to DFT's volumes"}, "ground_state": {"method": "r²SCAN+rVV10", "program": "our DFT code", "energy_above_hull_meV_per_atom": 0, "magnetic_order": "none"}, "run_times": {"this_property": ["Our DFT code, r²SCAN+rVV10 single point with Bader charges (12 atoms, 90 k-points): 75 s on 4 vCPUs (Intel Xeon)."]}}